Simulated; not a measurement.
{"property": "nucleation of a metal on a surface: a small cluster, flat against heaped", "metal": "Rh", "atoms": 5, "substrate": "Cu(111)", "series": ["Rh clusters on Cu(111), by the number of atoms", "Clusters of 5 atoms on Cu(111), by the metal", "Clusters of 5 Rh atoms, by the substrate"], "slab": "The slab was cut from the bulk crystal, and its lowest 32 atoms are held. Its cell has 64 atoms.", "method": "Plane-wave PAW DFT in our DFT code, with a dipole correction, a 3×3 k-mesh and 0.15 eV of Gaussian smearing, from which the energies are extrapolated to none. r²SCAN+rVV10 (cutoff 450 eV) chose the structures. RPBE (420 eV) and PBEsol (420 eV) relaxed those again wherever they give a value, with no wider search. Each of these has its own lattice constant. In our DFT code each final energy had a search for lower electronic states with collinear spins, which doesn't try every magnetic order. There is no spin–orbit, zero-point or thermal term, and no vibrations were calculated. The free atom is in each method's lowest state, which needn't be the real atom's.", "search": "The learned potentials PET-MAD-S v1.6.0 and PET-OMat-S v1.0.0 (with D3) relaxed 200 random, grown and altered starts, and any that split or came within 4.3 Å of its periodic image was dropped. r²SCAN+rVV10 at 450 eV on a 2×2 k-mesh shifted off Γ began to relax 15 of their low structures, and went on with 7, of which 3 had the full settings. A potential also chose some of the relaxations' steps, but every structure here ends on DFT's own forces (at most 0.06 eV/Å, or 0.08 in the other relaxed methods).", "definitions": "A cluster is heaped if an atom sits on top of others, or stands over 1.2 Å above one and clearly further from the slab, so an upright one counts. Any other is called flat, and can be tilted, puckered or even three-dimensional. Either may be a saddle. One under which a bond of the slab has parted counts apart, as reacted. Reactions, alloying and defects weren't searched for. But for their difference, the energies are of the lower of flat and heaped, and a positive binding is a gain.", "known_errors": "This method missed our own marks against measurements. In r²SCAN+rVV10, dimers' binding on metals had a median error of 47% (0.09 eV; always guessing the measured median gives 34%), too strong in 6 of 14, with the right sign in 10 of 11 changes over 0.1 eV. Lone atoms' binding, nearly all on metals, had a median error of 26% (0.53 eV; always guessing the measured median gives 15%), too strong in 21 of 26, with the right sign in 48 of 62 changes over 0.1 eV. Whether the flat cluster of six is the lower gave the observed wetting in 50 of 59 pairs, and wrongly said 'wets' in 9 and 'does not wet' in 0, while guessing that metals alone are wetted gets 50. No nitride, silica or passivated face was among these. A search of twice the effort from another seed, on 25 random pairs of this sort, ended over 0.1 eV lower for 8 of 129 structures and as much higher for 1 (by at most 1.2 eV, or 11% of that one's binding against free atoms). It found 6 forms that the first hadn't, and missed 3. With a denser mesh (and a metal one layer thicker) or a wider sheet, the binding per atom of 12 clusters of four against free atoms moved by at most 0.09 eV (2%). Heaped less flat moved by at most 0.11 eV (10% of its mean size), but for one case whose new search missed the lowest heap, by 2.0 eV.", "doubts": ["Some of these results are doubtful; see the notes after them."], "energies_eV": {"heaped less flat, for the whole cluster (positive if flat is lower)": {"r²SCAN+rVV10": 0.58, "RPBE": 0.37, "PBEsol": 0.62}, "binding per atom, against lone adatoms": {"r²SCAN+rVV10": 1.03, "RPBE": 0.88, "PBEsol": 1.07}, "binding of the last atom, against a lone adatom": {"r²SCAN+rVV10": 1.15, "RPBE": 1.0, "PBEsol": 1.28}, "energy per atom over the bulk metal": {"r²SCAN+rVV10": 1.29, "RPBE": 1.13, "PBEsol": 1.42}, "binding per atom, against free atoms": {"r²SCAN+rVV10": 4.5, "RPBE": 3.85, "PBEsol": 5.25}, "binding against two clusters, of 3 and 2 atoms": {"r²SCAN+rVV10": 1.63, "RPBE": 1.38, "PBEsol": 1.83}}, "agreement_on_the_sign": {"heaped less flat, for the whole cluster (positive if flat is lower)": "all 3 methods agree", "binding per atom, against lone adatoms": "all 3 methods agree"}, "structures_in_r²SCAN+rVV10": {"surface_cell_ang": [[10.07, 0.0], [5.04, 8.72]], "flat": {"shape": "planar", "raised_atoms": 0, "distances_between_neighbours_ang": [2.43, 2.44, 2.47, 2.51, 2.53, 2.58], "each_atom's_nearest_in_the_slab_ang": ["Cu 2.48, Cu 2.51, Cu 2.59", "Cu 2.48, Cu 2.57, Cu 2.57", "Cu 2.50, Cu 2.54, Cu 2.55", "Cu 2.49, Cu 2.50, Cu 2.59", "Cu 2.47, Cu 2.55, Cu 2.59"], "heights_over_the_clean_slab's_highest_atom_but_H_ang": [1.99, 2.05, 2.07, 1.98, 2.04], "largest_move_of_a_slab_atom_but_H_ang": 0.15, "bader_charge_e": -0.54, "atoms'_Hirshfeld_moments_muB": [1.1, 1.1, 1.0, 1.1, 1.1], "moment_of_the_cell_muB": 5.7, "work_function_eV": 4.46, "binding_within_the_cluster_lifted_off_and_frozen_eV": 11.31, "binding_of_that_frozen_cluster_to_the_slab_eV": 11.17, "distance_to_its_periodic_image_ang": 5.6, "atoms_from_its_middle_ang": ["Rh -0.19 1.38 -0.04", "Rh -2.25 0.10 0.02", "Rh 2.32 1.38 0.04", "Rh 1.12 -0.84 -0.04", "Rh -1.01 -2.03 0.02"], "nearest_slab_atoms_ang": ["Cu -0.01 -1.46 -2.17", "Cu -1.30 0.75 -2.17", "Cu 1.23 0.73 -2.10", "Cu 2.55 -1.46 -2.00", "Cu -0.01 2.96 -1.99", "Cu 2.51 2.93 -1.96", "Cu 3.77 0.73 -1.95", "Cu -1.29 -3.64 -1.94", "Cu -2.55 -1.46 -1.99", "Cu -3.80 0.73 -1.94", "Cu 1.24 -3.61 -1.91", "Cu -2.53 2.91 -1.92"]}, "heaped": {"shape": "three-dimensional", "raised_atoms": 1, "distances_between_neighbours_ang": [2.49, 2.49, 2.5, 2.51, 2.55, 2.55, 2.55, 2.55], "each_atom's_nearest_in_the_slab_ang": ["Cu 2.48, Cu 2.55, Cu 2.56", "Cu 2.48, Cu 2.54, Cu 2.55", "Cu 2.48, Cu 2.54, Cu 2.55", "Cu 4.19", "Cu 2.48, Cu 2.55, Cu 2.56"], "heights_over_the_clean_slab's_highest_atom_but_H_ang": [2.01, 2.0, 2.0, 3.85, 2.01], "largest_move_of_a_slab_atom_but_H_ang": 0.14, "bader_charge_e": -0.28, "atoms'_Hirshfeld_moments_muB": [1.2, 1.2, 1.2, 1.3, 1.2], "moment_of_the_cell_muB": 6.3, "work_function_eV": 4.32, "binding_within_the_cluster_lifted_off_and_frozen_eV": 12.82, "binding_of_that_frozen_cluster_to_the_slab_eV": 9.09, "distance_to_its_periodic_image_ang": 6.7, "atoms_from_its_middle_ang": ["Rh 0.46 -1.71 -0.36", "Rh -1.71 -0.46 -0.37", "Rh -0.45 1.71 -0.37", "Rh -0.01 0.01 1.47", "Rh 1.71 0.46 -0.36"], "nearest_slab_atoms_ang": ["Cu -0.63 -1.12 -2.51", "Cu 0.66 1.11 -2.51", "Cu -1.91 1.10 -2.37", "Cu -0.63 3.31 -2.35", "Cu -3.18 -1.11 -2.35", "Cu 1.93 -1.12 -2.36", "Cu 0.66 -3.32 -2.34", "Cu 3.20 1.09 -2.34", "Cu 1.89 3.26 -2.28", "Cu -1.88 -3.26 -2.28"]}}, "lone_adatom": {"binding_against_the_free_atom_eV": {"r²SCAN+rVV10": 3.47, "RPBE": 2.98, "PBEsol": 4.18}, "in_r²SCAN+rVV10": {"each_atom's_nearest_in_the_slab_ang": ["Cu 2.40, Cu 2.40, Cu 2.41"], "heights_over_the_clean_slab's_highest_atom_but_H_ang": [1.84], "largest_move_of_a_slab_atom_but_H_ang": 0.07, "bader_charge_e": -0.13, "atoms'_Hirshfeld_moments_muB": [1.1], "moment_of_the_cell_muB": 1.4, "work_function_eV": 4.55}}, "free_atom's_unpaired_electrons": {"r²SCAN+rVV10": 3.0, "RPBE": 3.0, "PBEsol": 3.0, "r²SCAN+rVV10 in VASP": 3.0}, "bulk_metal_cohesive_energy_eV": {"r²SCAN+rVV10": 5.79, "RPBE": 4.99, "PBEsol": 6.68}, "clean_slab_in_r²SCAN+rVV10": {"work_function_eV": 4.93}, "other_runs": "Those of the lone adatom, the clean slab and the other references are in this pair's record of two atoms, and each smaller cluster's in its own.", "notes_on_the_results": {"doubts": ["The program questioned the state or energy of the flat cluster in r²SCAN+rVV10 (unconfirmed_state), the flat cluster in RPBE (unconfirmed_state) and the flat cluster in PBEsol (unconfirmed_state)."]}, "run_times": ["search for a cluster's structures on the learned potential PET-MAD-S v1.6.0 (69 atoms): 368 s on 8 vCPUs (AMD EPYC).", "search for a cluster's structures on the learned potential PET-OMat-S v1.0.0 (69 atoms): 245 s on 8 vCPUs (AMD EPYC).", "r²SCAN+rVV10 points of a first look at a cluster (first steps chosen on PET-MAD-S v1.6.0, corrected to them), in our DFT code, 7 runs (69 atoms): 179 to 281 s each on 8 vCPUs (AMD EPYC).", "r²SCAN+rVV10 points of a first look at a cluster (first steps chosen on PET-OMat-S v1.0.0, corrected to them), in our DFT code, 8 runs (69 atoms): 186 to 276 s each on 8 vCPUs (AMD EPYC).", "r²SCAN+rVV10 points that relax a cluster (first steps chosen on PET-MAD-S v1.6.0, corrected to them), in our DFT code, 2 runs (69 atoms): 398 to 632 s each on 8 vCPUs (AMD EPYC).", "r²SCAN+rVV10 points that relax a cluster, with the search for lower states (first steps chosen on PET-OMat-S v1.0.0, corrected to them), in our DFT code (69 atoms): 2,544 s on 16 vCPUs (Intel Xeon).", "r²SCAN+rVV10 points that relax a cluster, with the search for lower states (first steps chosen on PET-MAD-S v1.6.0, corrected to them), in our DFT code, 2 runs (69 atoms): 1,039 to 1,216 s each on 16 vCPUs (AMD EPYC, Intel Xeon).", "RPBE points that relax a cluster, with the search for lower states (first steps chosen on PET-OMat-S v1.0.0, corrected to them), in our DFT code (69 atoms): 612 s on 16 vCPUs (AMD EPYC).", "PBEsol points that relax a cluster, with the search for lower states (first steps chosen on PET-OMat-S v1.0.0, corrected to them), in our DFT code (69 atoms): 594 s on 16 vCPUs (AMD EPYC).", "r²SCAN+rVV10 single points of a cluster lifted off its slab, with the search for lower states, in our DFT code, 2 runs (5 atoms): 344 to 504 s each on 8 vCPUs (AMD EPYC).", "RPBE points that relax a cluster, with the search for lower states (first steps chosen on PET-MAD-S v1.6.0, corrected to them), in our DFT code (69 atoms): 626 s on 16 vCPUs (AMD EPYC).", "PBEsol points that relax a cluster, with the search for lower states (first steps chosen on PET-MAD-S v1.6.0, corrected to them), in our DFT code (69 atoms): 553 s on 16 vCPUs (AMD EPYC)."]}